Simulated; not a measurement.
{"formula": "GdPtSbO6", "space_group": "P312", "property": "Bader charges", "method": {"name": "r²SCAN, with Bader's analysis of the density", "program": "our DFT code", "known_error": "In our tests on over 100 crystals, our DFT code's and VASP's mean charges of an element differed by 0.01 e in the median, and by about 0.3 e at most, in perchlorates, where our DFT code's match a calculation with all the electrons."}, "notes": ["A Bader charge is not an oxidation state: in a salt it's usually smaller, and in an alloy it also counts how the atoms share the space.", "Our own script averages the atoms' charges, and gives any maximum of the density on a bond between two like atoms of a non-metal or metalloid to those atoms.", "The values leave out spin–orbit coupling.", "The remaining notes are on the crystal's structure and ground state.", "The gap in r²SCAN is typically 20 to 30% too narrow, by our tests.", "r²SCAN can choose the wrong magnetic order, or give one to a crystal that really has none."], "caution": "The crystal's structure or ground state is in some doubt; see the notes after the results.", "structure": {"cell": {"a": 5.243, "c": 4.937}, "sites": [["Gd", "1a", 0, 0, 0], ["Pt", "1d", "1/3", "2/3", 0.5], ["Sb", "1f", "2/3", "1/3", 0.5], ["O", "6l", 0.3595, 0.0027, 0.2804]], "relaxed_in": "r²SCAN", "starting_structure": "a guess, made by putting other elements into another crystal's structure, and relaxing or resizing it with learned potentials"}, "values": {"mean_charges_e": {"Gd": 2.29, "Pt": 1.64, "Sb": 3.02, "O": -1.16}, "mean_basin_volumes_Å3": {"Gd": 15.1, "Pt": 12.5, "Sb": 9.1, "O": 13.5}}, "ground_state": {"method": "r²SCAN", "program": "our DFT code", "energy_above_hull_meV_per_atom": 0, "magnetic_order": "ferromagnetic", "kind_of_order_is_decided_in_this_method": false}, "notes_on_the_results": {"notes": ["The remaining notes are on the crystal's structure and ground state.", "The magnetic order is undecided, since the lowest states are too close to rank with confidence.", "The gap depends on the order: in r²SCAN and on the same k-points, another state, with opposed spins and no net moment, has a gap that is 0.06 eV wider."]}, "run_times": {"this_property": ["Our DFT code, r²SCAN single point with Bader charges (9 atoms, 384 k-points, spin-polarised): 3.0 min on 4 vCPUs (Intel Xeon)."]}}